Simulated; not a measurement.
{"series": "On surfaces of AlF₃, a metal atom takes 2 CH₃CN", "what_changes": "the face or the site", "about": "These values are gathered from the members' own records, and the series may have further members that aren't given here. A pair of members is compared in the methods that have both. The methods disagree on it if two put it in opposite orders, each by more than any stated margin, and it's otherwise too close to tell if one is within that margin. Signs are counted likewise. A percentage is null where the mean size is within the margin. Agreement between methods doesn't show that they're right.", "quantities": [{"quantity": "the energy to take up the last ligand, in eV", "methods_and_checks": ["A model of a step in thermal atomic layer etching. Materials and reagents are varied systematically, so this pair needn't be a known or workable etch. Each value is the energy of its equation's right side less the left, so a large positive one is a very unfavourable step. What isn't in square brackets is a gas. Each gas is the one written molecule, though some would condense or form dimers, as those of Al and Ga do strongly. Plane-wave PAW DFT, with no zero-point terms. Learned potentials proposed the structures, r²SCAN+rVV10 converged them, and any other method is a single point on those. RPBE has no dispersion term, so can put a state that dispersion binds, as it does a large adsorbed molecule, far too high. This sort of step hasn't been checked against measurements on surfaces. With two or more ligands on the atom, one search alone can miss a far lower form. "], "members": [{"member": "α-AlF₃(01-12) at its fivefold site", "note": "One of its states wasn't found as a sound minimum, though it may have one."}, {"member": "α-AlF₃(01-12) at its sixfold site", "note": "[Al with 1 CH₃CN] + CH₃CN → [Al with 2 CH₃CN]. With 1 CH₃CN, 1 of the surface's own F has gone to a new site, and that state's energy includes this, on which the methods can differ much. With 2 CH₃CN, the Al atom has moved 3.1 Å from its site, and is already partly removed. By a learned potential, the surface with 2 CH₃CN on its Al atom is metastable by about 2.1 eV.", "r²SCAN+rVV10": 0.01, "HSE06-D3(BJ)": -0.12, "rev-vdW-DF2": -0.18, "RPBE": -0.29, "ωB97M-V": 0.01}, {"member": "α-AlF₃(01-12) with one added AlF₃ unit", "note": "[Al with 1 CH₃CN] + CH₃CN → [Al with 2 CH₃CN]. By a learned potential, the surface with 2 CH₃CN on its Al atom is metastable by about 0.9 eV.", "r²SCAN+rVV10": -1.36, "HSE06-D3(BJ)": -1.31, "rev-vdW-DF2": -1.24, "RPBE": -0.79, "ωB97M-V": -1.29}], "agreement": {"margin": 0.03, "all methods but RPBE": {"on_each_member's_sign": {"agree": 1, "disagree": 0, "too_close_to_tell": 1}, "on_each_pair's_order": {"agree": 1, "disagree": 0}}, "all methods": {"on_each_member's_sign": {"agree": 1, "disagree": 0, "too_close_to_tell": 1}, "on_each_pair's_order": {"agree": 1, "disagree": 0}}, "HSE06-D3(BJ) against r²SCAN+rVV10": {"on_each_member's_sign": {"agree": 1, "disagree": 0, "too_close_to_tell": 1}, "on_each_pair's_order": {"agree": 1, "disagree": 0}, "mean_difference": -0.04, "mean_absolute_difference_as_percent_of_the_mean_size": 13.1, "mean_absolute_difference_in_changes_between_members_as_percent_of_their_mean_size": 13.1}, "rev-vdW-DF2 against r²SCAN+rVV10": {"on_each_member's_sign": {"agree": 1, "disagree": 0, "too_close_to_tell": 1}, "on_each_pair's_order": {"agree": 1, "disagree": 0}, "mean_difference": -0.035, "mean_absolute_difference_as_percent_of_the_mean_size": 22.6, "mean_absolute_difference_in_changes_between_members_as_percent_of_their_mean_size": 22.6}, "ωB97M-V against r²SCAN+rVV10": {"on_each_member's_sign": {"agree": 1, "disagree": 0, "too_close_to_tell": 1}, "on_each_pair's_order": {"agree": 1, "disagree": 0}, "mean_difference": 0.035, "mean_absolute_difference_as_percent_of_the_mean_size": 5.1, "mean_absolute_difference_in_changes_between_members_as_percent_of_their_mean_size": 5.1}, "RPBE against r²SCAN+rVV10": {"on_each_member's_sign": {"agree": 1, "disagree": 0, "too_close_to_tell": 1}, "on_each_pair's_order": {"agree": 1, "disagree": 0}, "mean_difference": 0.135, "mean_absolute_difference_as_percent_of_the_mean_size": 63.5, "mean_absolute_difference_in_changes_between_members_as_percent_of_their_mean_size": 63.5}}}, {"quantity": "the energy for the atom to leave with its ligands, in eV", "methods_and_checks": ["A model of a step in thermal atomic layer etching. Materials and reagents are varied systematically, so this pair needn't be a known or workable etch. Each value is the energy of its equation's right side less the left, so a large positive one is a very unfavourable step. What isn't in square brackets is a gas. Each gas is the one written molecule, though some would condense or form dimers, as those of Al and Ga do strongly. Plane-wave PAW DFT, with no zero-point terms. Learned potentials proposed the structures, r²SCAN+rVV10 converged them, and any other method is a single point on those. RPBE has no dispersion term, so can put a state that dispersion binds, as it does a large adsorbed molecule, far too high. This sort of step hasn't been checked against measurements on surfaces. With two or more ligands on the atom, one search alone can miss a far lower form. "], "members": [{"member": "α-AlF₃(01-12) at its fivefold site", "note": "One of its states wasn't found as a sound minimum, though it may have one."}, {"member": "α-AlF₃(01-12) at its sixfold site", "note": "[Al with 2 CH₃CN] → [vacancy] + AlF₃(CH₃CN)₂. With 2 CH₃CN, the Al atom has moved 3.1 Å from its site, and is already partly removed. By a learned potential, the surface with 2 CH₃CN on its Al atom is metastable by about 2.1 eV. In r²SCAN+rVV10 the vacancy can heal by 0.8 eV.", "r²SCAN+rVV10": 5.47, "HSE06-D3(BJ)": 5.12, "rev-vdW-DF2": 4.74, "RPBE": 3.04, "ωB97M-V": 5.28}, {"member": "α-AlF₃(01-12) with one added AlF₃ unit", "note": "[Al with 2 CH₃CN] → [vacancy] + AlF₃(CH₃CN)₂. By a learned potential, the surface with 2 CH₃CN on its Al atom is metastable by about 0.9 eV.", "r²SCAN+rVV10": 4.06, "HSE06-D3(BJ)": 3.74, "rev-vdW-DF2": 3.5, "RPBE": 1.92, "ωB97M-V": 3.89}], "agreement": {"margin": 0.03, "all methods but RPBE": {"on_each_member's_sign": {"agree": 2, "disagree": 0}, "on_each_pair's_order": {"agree": 1, "disagree": 0}}, "all methods": {"on_each_member's_sign": {"agree": 2, "disagree": 0}, "on_each_pair's_order": {"agree": 1, "disagree": 0}}, "HSE06-D3(BJ) against r²SCAN+rVV10": {"on_each_member's_sign": {"agree": 2, "disagree": 0}, "on_each_pair's_order": {"agree": 1, "disagree": 0}, "mean_difference": -0.335, "mean_absolute_difference_as_percent_of_the_mean_size": 7.0, "mean_absolute_difference_in_changes_between_members_as_percent_of_their_mean_size": 2.1}, "rev-vdW-DF2 against r²SCAN+rVV10": {"on_each_member's_sign": {"agree": 2, "disagree": 0}, "on_each_pair's_order": {"agree": 1, "disagree": 0}, "mean_difference": -0.645, "mean_absolute_difference_as_percent_of_the_mean_size": 13.5, "mean_absolute_difference_in_changes_between_members_as_percent_of_their_mean_size": 12.1}, "ωB97M-V against r²SCAN+rVV10": {"on_each_member's_sign": {"agree": 2, "disagree": 0}, "on_each_pair's_order": {"agree": 1, "disagree": 0}, "mean_difference": -0.18, "mean_absolute_difference_as_percent_of_the_mean_size": 3.8, "mean_absolute_difference_in_changes_between_members_as_percent_of_their_mean_size": 1.4}, "RPBE against r²SCAN+rVV10": {"on_each_member's_sign": {"agree": 2, "disagree": 0}, "on_each_pair's_order": {"agree": 1, "disagree": 0}, "mean_difference": -2.28, "mean_absolute_difference_as_percent_of_the_mean_size": 48.0, "mean_absolute_difference_in_changes_between_members_as_percent_of_their_mean_size": 20.6}}}, {"quantity": "the energy of the whole removal from this site, in eV", "methods_and_checks": ["A model of a step in thermal atomic layer etching. Materials and reagents are varied systematically, so this pair needn't be a known or workable etch. Each value is the energy of its equation's right side less the left, so a large positive one is a very unfavourable step. What isn't in square brackets is a gas. Each gas is the one written molecule, though some would condense or form dimers, as those of Al and Ga do strongly. Plane-wave PAW DFT, with no zero-point terms. Learned potentials proposed the structures, r²SCAN+rVV10 converged them, and any other method is a single point on those. RPBE has no dispersion term, so can put a state that dispersion binds, as it does a large adsorbed molecule, far too high. This sort of step hasn't been checked against measurements on surfaces. With two or more ligands on the atom, one search alone can miss a far lower form. "], "members": [{"member": "α-AlF₃(01-12) at its fivefold site", "note": "[surface] + 2 CH₃CN → [vacancy] + AlF₃(CH₃CN)₂. In r²SCAN+rVV10 the vacancy can heal by 0.7 eV.", "r²SCAN+rVV10": 3.73, "HSE06-D3(BJ)": 3.39, "rev-vdW-DF2": 3.03, "RPBE": 1.92, "ωB97M-V": 3.64}, {"member": "α-AlF₃(01-12) at its sixfold site", "note": "[surface] + 2 CH₃CN → [vacancy] + AlF₃(CH₃CN)₂. In r²SCAN+rVV10 the vacancy can heal by 0.8 eV.", "r²SCAN+rVV10": 3.8, "HSE06-D3(BJ)": 3.46, "rev-vdW-DF2": 3.09, "RPBE": 2.0, "ωB97M-V": 3.7}, {"member": "α-AlF₃(01-12) with one added AlF₃ unit", "note": "[surface] + 2 CH₃CN → [vacancy] + AlF₃(CH₃CN)₂.", "r²SCAN+rVV10": 1.55, "HSE06-D3(BJ)": 1.35, "rev-vdW-DF2": 1.13, "RPBE": 0.5, "ωB97M-V": 1.5}], "agreement": {"margin": 0.03, "all methods but RPBE": {"on_each_member's_sign": {"agree": 3, "disagree": 0}, "on_each_pair's_order": {"agree": 3, "disagree": 0}}, "all methods": {"on_each_member's_sign": {"agree": 3, "disagree": 0}, "on_each_pair's_order": {"agree": 3, "disagree": 0}}, "HSE06-D3(BJ) against r²SCAN+rVV10": {"on_each_member's_sign": {"agree": 3, "disagree": 0}, "on_each_pair's_order": {"agree": 3, "disagree": 0}, "mean_difference": -0.293, "mean_absolute_difference_as_percent_of_the_mean_size": 9.7, "mean_absolute_difference_in_changes_between_members_as_percent_of_their_mean_size": 6.2}, "rev-vdW-DF2 against r²SCAN+rVV10": {"on_each_member's_sign": {"agree": 3, "disagree": 0}, "on_each_pair's_order": {"agree": 3, "disagree": 0}, "mean_difference": -0.61, "mean_absolute_difference_as_percent_of_the_mean_size": 20.2, "mean_absolute_difference_in_changes_between_members_as_percent_of_their_mean_size": 12.9}, "ωB97M-V against r²SCAN+rVV10": {"on_each_member's_sign": {"agree": 3, "disagree": 0}, "on_each_pair's_order": {"agree": 3, "disagree": 0}, "mean_difference": -0.08, "mean_absolute_difference_as_percent_of_the_mean_size": 2.6, "mean_absolute_difference_in_changes_between_members_as_percent_of_their_mean_size": 2.2}, "RPBE against r²SCAN+rVV10": {"on_each_member's_sign": {"agree": 3, "disagree": 0}, "on_each_pair's_order": {"agree": 3, "disagree": 0}, "mean_difference": -1.55, "mean_absolute_difference_as_percent_of_the_mean_size": 51.3, "mean_absolute_difference_in_changes_between_members_as_percent_of_their_mean_size": 33.8}}}]}